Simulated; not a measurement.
{"series": "Competing phases: rock-salt MO with 4 Be for M in 16 formula units, with its cations in a quasi-random order, stress-free", "what_changes": "M", "about": "These values are gathered from the members' own records, and the series may have further members that aren't given here. A pair of members is compared in the methods that have both. The methods disagree on it if two put it in opposite orders, each by more than any stated margin, and it's otherwise too close to tell if one is within that margin. Signs are counted likewise. A percentage is null where the mean size is within the margin. Agreement between methods doesn't show that they're right.", "quantities": [{"quantity": "the wurtzite phase's energy over the rock-salt one's, in meV per formula unit", "methods_and_checks": ["DFT in VASP at 0 K, in small ordered cells, from structures that the learned potential PET-MAD proposed. Each functional has its own relaxations, but for HSE06, which is on the r²SCAN+rVV10 structures. Of the checks against measurements that bear on such cells, r²SCAN+rVV10 passed 1 and missed none, as the members' records say. A doped cell is one arrangement in one shape of cell, either of which can decide the sign of a change."], "members": [{"member": "Ca", "note": "As the cell repeats, its added Be atoms form endless rows of sites under 4 Å apart. From some starts the learned potential relaxed the wurtzite cell into another structure, which it put about 101 meV per formula unit lower, so that cell is probably only metastable. The wurtzite cell is at the edge of what counts as that phase, since in r²SCAN+rVV10, PBEsol and the LDA its bonds or its shape have changed by more than the search itself allowed. HSE06's energy for the wurtzite cell isn't for the form that r²SCAN+rVV10 kept, but for another of that functional's relaxed forms, which HSE06 puts 4 meV per formula unit lower.", "r²SCAN+rVV10": 85.3, "PBEsol": 79.2, "LDA": 73.3, "HSE06": 96.0}, {"member": "Mg", "note": "As the cell repeats, its added Be atoms form endless rows of sites under 4 Å apart. The wurtzite cell ends in another form in PBEsol than in r²SCAN+rVV10 and the LDA, so their values are for different structures, in which some distances differ by about 1.0 Å or more, even at one volume. The functionals end in different forms of the wurtzite cell, whose framework's bonds number 74 in r²SCAN+rVV10, 65 in PBEsol and 74 in the LDA. HSE06's energy for the wurtzite cell isn't for the form that r²SCAN+rVV10 kept, but for another of that functional's relaxed forms, which HSE06 puts 2 meV per formula unit lower.", "r²SCAN+rVV10": 43.1, "PBEsol": 26.2, "LDA": 47.4, "HSE06": 4.0}, {"member": "Sr", "note": "As the cell repeats, its added Be atoms form endless rows of sites under 4 Å apart. From some starts the learned potential relaxed the rock-salt cell into another structure, which it put about 31 meV per formula unit lower, so that cell is probably only metastable. From one start the LDA relaxed the wurtzite cell into another structure, 43 meV per formula unit lower. From some starts the learned potential relaxed the wurtzite cell into another structure, which it put about 125 meV per formula unit lower, so that cell is probably only metastable. The wurtzite cell is at the edge of what counts as that phase, since in r²SCAN+rVV10, PBEsol and the LDA its bonds or its shape have changed by more than the search itself allowed.", "r²SCAN+rVV10": 42.7, "PBEsol": 41.3, "LDA": 46.2, "HSE06": 38.6}, {"member": "Zn", "note": "As the cell repeats, its added Be atoms form endless rows of sites under 4 Å apart. The rock-salt cell ends in another form in r²SCAN+rVV10 than in PBEsol and the LDA, so their values are for different structures, in which some distances differ by about 1.1 Å or more, even at one volume. From one start PBEsol relaxed the rock-salt cell into another structure, 291 meV per formula unit lower. From some starts the learned potential relaxed the rock-salt cell into another structure, which it put about 305 meV per formula unit lower, so that cell is probably only metastable. The rock-salt cell is at the edge of what counts as that phase, since in PBEsol and the LDA its bonds or its shape have changed by more than the search itself allowed. The rock-salt cell is far from the ideal phase, since in r²SCAN+rVV10, PBEsol and the LDA no element of its cations has a mean coordination of over 4.9. The functionals end in different forms of the rock-salt cell, whose framework's bonds number 80 in r²SCAN+rVV10, 73 in PBEsol and 73 in the LDA.", "r²SCAN+rVV10": -279.2, "PBEsol": -301.3, "LDA": -318.6, "HSE06": -310.4}], "agreement": {"margin": 1.5, "all methods": {"on_each_member's_sign": {"agree": 4, "disagree": 0}, "on_each_pair's_order": {"agree": 5, "disagree": 0, "too_close_to_tell": 1}}, "PBEsol against r²SCAN+rVV10": {"on_each_member's_sign": {"agree": 4, "disagree": 0}, "on_each_pair's_order": {"agree": 5, "disagree": 0, "too_close_to_tell": 1}, "mean_difference": -11.6, "mean_absolute_difference_as_percent_of_the_mean_size": 10.3, "mean_absolute_difference_in_changes_between_members_as_percent_of_their_mean_size": 6.7}, "LDA against r²SCAN+rVV10": {"on_each_member's_sign": {"agree": 4, "disagree": 0}, "on_each_pair's_order": {"agree": 5, "disagree": 0, "too_close_to_tell": 1}, "mean_difference": -10.9, "mean_absolute_difference_as_percent_of_the_mean_size": 13.1, "mean_absolute_difference_in_changes_between_members_as_percent_of_their_mean_size": 13.4}, "HSE06 against r²SCAN+rVV10": {"on_each_member's_sign": {"agree": 4, "disagree": 0}, "on_each_pair's_order": {"agree": 5, "disagree": 0, "too_close_to_tell": 1}, "mean_difference": -15.9, "mean_absolute_difference_as_percent_of_the_mean_size": 18.9, "mean_absolute_difference_in_changes_between_members_as_percent_of_their_mean_size": 16.1}}}, {"quantity": "its energy over the compounds into which it could split, in meV per formula unit", "methods_and_checks": ["DFT in VASP at 0 K, in small ordered cells, from structures that the learned potential PET-MAD proposed. Each functional has its own relaxations, but for HSE06, which is on the r²SCAN+rVV10 structures. For such cells it has no check against measurements. A doped cell is one arrangement in one shape of cell, either of which can decide the sign of a change."], "members": [{"member": "Ca", "note": "As the cell repeats, its added Be atoms form endless rows of sites under 4 Å apart.", "r²SCAN+rVV10": 306.1, "PBEsol": 286.3, "LDA": 313.6, "HSE06": 275.4}, {"member": "Mg", "note": "As the cell repeats, its added Be atoms form endless rows of sites under 4 Å apart.", "r²SCAN+rVV10": 294.7, "PBEsol": 286.5, "LDA": 300.7, "HSE06": 290.7}, {"member": "Sr", "note": "As the cell repeats, its added Be atoms form endless rows of sites under 4 Å apart. From some starts the learned potential relaxed the rock-salt cell into another structure, which it put about 31 meV per formula unit lower, so that cell is probably only metastable.", "r²SCAN+rVV10": 286.9, "PBEsol": 262.7, "LDA": 290.6, "HSE06": 249.2}, {"member": "Zn", "note": "As the cell repeats, its added Be atoms form endless rows of sites under 4 Å apart. The rock-salt cell ends in another form in r²SCAN+rVV10 than in PBEsol and the LDA, so their values are for different structures, in which some distances differ by about 1.1 Å or more, even at one volume. From one start PBEsol relaxed the rock-salt cell into another structure, 291 meV per formula unit lower. From some starts the learned potential relaxed the rock-salt cell into another structure, which it put about 305 meV per formula unit lower, so that cell is probably only metastable. The rock-salt cell is at the edge of what counts as that phase, since in PBEsol and the LDA its bonds or its shape have changed by more than the search itself allowed. The rock-salt cell is far from the ideal phase, since in r²SCAN+rVV10, PBEsol and the LDA no element of its cations has a mean coordination of over 4.9. The functionals end in different forms of the rock-salt cell, whose framework's bonds number 80 in r²SCAN+rVV10, 73 in PBEsol and 73 in the LDA.", "r²SCAN+rVV10": 379.8, "PBEsol": 401.0, "LDA": 415.8, "HSE06": 438.2}], "agreement": {"margin": 1.5, "all methods": {"on_each_member's_sign": {"agree": 4, "disagree": 0}, "on_each_pair's_order": {"agree": 5, "disagree": 1}}, "PBEsol against r²SCAN+rVV10": {"on_each_member's_sign": {"agree": 4, "disagree": 0}, "on_each_pair's_order": {"agree": 5, "disagree": 0, "too_close_to_tell": 1}, "mean_difference": -7.75, "mean_absolute_difference_as_percent_of_the_mean_size": 5.8, "mean_absolute_difference_in_changes_between_members_as_percent_of_their_mean_size": 50.9}, "LDA against r²SCAN+rVV10": {"on_each_member's_sign": {"agree": 4, "disagree": 0}, "on_each_pair's_order": {"agree": 6, "disagree": 0}, "mean_difference": 13.3, "mean_absolute_difference_as_percent_of_the_mean_size": 4.2, "mean_absolute_difference_in_changes_between_members_as_percent_of_their_mean_size": 33.9}, "HSE06 against r²SCAN+rVV10": {"on_each_member's_sign": {"agree": 4, "disagree": 0}, "on_each_pair's_order": {"agree": 5, "disagree": 1}, "mean_difference": -3.5, "mean_absolute_difference_as_percent_of_the_mean_size": 10.3, "mean_absolute_difference_in_changes_between_members_as_percent_of_their_mean_size": 108.6}}}]}